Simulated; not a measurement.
{"formula": "AcMg2In2", "space_group": "I4/mmm", "property": "Bader charges", "method": {"name": "r²SCAN, with Bader's analysis of the density", "program": "our DFT code", "known_error": "In our tests on over 100 crystals, our DFT code's and VASP's mean charges of an element differed by 0.01 e in the median, and by about 0.3 e at most, in perchlorates, where our DFT code's match a calculation with all the electrons."}, "notes": ["A Bader charge is not an oxidation state: in a salt it's usually smaller, and in an alloy it also counts how the atoms share the space.", "Our own script averages the atoms' charges, and gives any maximum of the density on a bond between two like atoms of a non-metal or metalloid to those atoms.", "Electrons between the atoms, as in an electride, count as an atom's unless the density has a maximum there.", "The values leave out spin–orbit coupling."], "caution": "The crystal's structure or ground state is in some doubt; see the notes after the results.", "structure": {"cell": {"a": 4.722, "c": 12.548}, "sites": [["Ac", "2a", 0, 0, 0], ["Mg", "4d", 0, 0.5, 0.25], ["In", "4e", 0, 0, 0.3873]], "relaxed_in": "r²SCAN", "starting_structure": "a guess, made by putting other elements into another crystal's structure, and relaxing or resizing it with learned potentials"}, "values": {"mean_charges_e": {"Ac": 1.56, "Mg": 1.36, "In": -2.14}, "mean_basin_volumes_Å3": {"Ac": 30.6, "Mg": 9.1, "In": 45.6}}, "ground_state": {"method": "r²SCAN", "program": "our DFT code", "energy_above_hull_meV_per_atom": 0, "magnetic_order": "none"}, "notes_on_the_results": {"notes": ["The remaining notes are on the crystal's structure and ground state.", "Learned potentials relaxed some other structures of this formula and put them higher, and DFT didn't calculate them, so one may still be lower."]}, "run_times": {"this_property": ["Our DFT code, r²SCAN single point with Bader charges (5 atoms, 800 k-points): 8 s on 4 vCPUs (AMD EPYC)."]}}